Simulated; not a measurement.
{"material": "amorphous Si₄₀Al₃₀Sc₁₇La₁₃ oxide", "family": "silicate, aluminate and oxynitride glasses", "design": {"Al": 30, "Mg": 0, "Sr": 0, "La": 13, "Y": 0, "Sc": 17, "Ta": 0, "Ti": 0, "nitrogen": 0}, "nominal_atomic_percent": {"Si": 14.81, "Al": 11.11, "Sc": 6.3, "La": 4.82, "O": 62.96}, "method": "One small cell of this glass, which a learned potential quenched from the melt. r²SCAN in the DFT code relaxed the atoms without spin, in a cell whose volume the potential had set, and HSE06 was run on the result. A gap lies between a cell's highest filled and lowest empty levels at Γ, so tail and defect states count. The formation energy is from the elements' crystals and O₂ and N₂ molecules, with no correction. The quench is many orders of magnitude faster than any real melt's, and the glass has no hydrogen or pores, so a deposited film may be denser or lighter. This composition may crystallise or unmix when it is really melted.", "check_against_measurements": "None of these values has been checked against measurements.", "atoms_in_the_cell": {"Al": 9, "La": 4, "O": 51, "Sc": 5, "Si": 12}, "shows_crystalline_order": false, "formation_energy_ev_per_atom": -3.204, "r2scan_gap_ev": 4.159, "hse06_gap_ev": 5.548, "relaxation": {"converged": true, "steps": 9, "energy_change_ev": -0.139, "largest_force_left_ev_per_angstrom": 0.019}, "structure_from_the_learned_potential": {"cubic_cell_side_angstrom": 10.288, "positions_angstrom": {"Al": [[5.155, 0.531, 6.82], [0.666, 7.079, 8.981], [9.45, 0.63, 5.257], [5.116, 6.687, 7.429], [3.033, 9.155, 8.251], [10.128, 10.06, 8.367], [5.442, 9.63, 3.803], [9.361, 2.885, 7.464], [0.554, 8.474, 1.794]], "La": [[0.126, 7.773, 5.886], [2.106, 1.763, 5.951], [7.042, 4.566, 1.202], [6.498, 6.331, 4.528]], "O": [[9.263, 5.88, 4.54], [5.488, 4.976, 7.922], [6.802, 6.898, 6.826], [0.865, 3.267, 7.529], [4.674, 8.176, 4.265], [5.716, 4.097, 5.447], [9.001, 9.224, 4.706], [0.883, 1.823, 1.902], [9.856, 4.717, 2.178], [8.829, 4.4, 6.55], [9.603, 6.8, 7.884], [2.71, 3.502, 9.458], [9.219, 9.306, 1.928], [5.255, 2.271, 7.054], [3.116, 4.708, 1.508], [3.004, 1.421, 3.538], [7.177, 1.129, 9.647], [5.556, 2.406, 3.11], [6.502, 8.944, 0.015], [9.7, 1.452, 8.924], [4.748, 0.015, 2.317], [5.232, 3.975, 0.108], [0.402, 7.258, 3.036], [8.303, 3.472, 8.827], [6.272, 9.893, 7.739], [1.776, 9.616, 2.235], [0.14, 7.587, 0.308], [0.198, 3.378, 4.666], [3.334, 9.927, 9.765], [5.389, 5.646, 2.613], [3.705, 2.146, 1.144], [3.442, 0.102, 6.993], [5.647, 0.483, 5.111], [0.146, 0.092, 6.675], [3.242, 3.925, 6.946], [6.931, 9.0, 3.194], [8.52, 2.577, 1.01], [3.775, 7.297, 1.302], [4.124, 7.79, 8.279], [0.716, 0.747, 4.281], [7.639, 6.176, 9.921], [4.33, 6.347, 5.89], [8.56, 1.883, 6.168], [8.377, 1.033, 3.627], [2.266, 8.013, 5.512], [1.2, 8.752, 8.387], [3.037, 6.23, 3.632], [8.64, 9.29, 8.997], [1.682, 5.72, 8.474], [7.987, 3.771, 3.986], [8.147, 6.67, 2.304]], "Sc": [[6.665, 2.355, 4.812], [7.897, 5.659, 8.021], [9.672, 2.748, 2.687], [8.259, 7.839, 0.468], [4.46, 8.988, 0.62]], "Si": [[3.83, 5.987, 2.217], [8.435, 2.127, 9.771], [4.936, 3.863, 6.87], [2.085, 4.205, 8.157], [7.089, 9.89, 9.099], [9.198, 4.263, 4.992], [3.717, 3.616, 0.444], [4.322, 1.6, 2.505], [3.475, 7.229, 4.842], [8.363, 9.699, 3.258], [9.578, 6.118, 2.878], [1.584, 0.782, 2.871]]}}, "structure_relaxed_by_dft": {"cubic_cell_side_angstrom": 10.288, "positions_angstrom": {"Al": [[5.175, 0.525, 6.818], [0.676, 7.076, 8.966], [9.438, 0.654, 5.257], [5.112, 6.68, 7.454], [3.059, 9.148, 8.268], [10.135, 10.036, 8.375], [5.466, 9.649, 3.771], [9.34, 2.878, 7.457], [0.593, 8.456, 1.784]], "La": [[0.17, 7.805, 5.824], [2.111, 1.726, 5.965], [7.001, 4.547, 1.203], [6.48, 6.295, 4.525]], "O": [[9.313, 5.869, 4.551], [5.428, 4.966, 7.932], [6.809, 6.863, 6.853], [0.852, 3.248, 7.528], [4.709, 8.187, 4.244], [5.646, 4.122, 5.439], [8.978, 9.242, 4.708], [0.884, 1.789, 1.941], [9.884, 4.717, 2.18], [8.816, 4.398, 6.55], [9.628, 6.812, 7.843], [2.684, 3.501, 9.469], [9.266, 9.309, 1.931], [5.278, 2.276, 7.008], [3.073, 4.727, 1.518], [3.012, 1.4, 3.557], [7.201, 1.104, 9.629], [5.531, 2.443, 3.109], [6.51, 8.919, 10.282], [9.733, 1.411, 8.956], [4.756, 0.037, 2.291], [5.191, 3.967, 0.142], [0.417, 7.261, 3.045], [8.333, 3.447, 8.846], [6.271, 9.866, 7.738], [1.808, 9.593, 2.245], [0.135, 7.573, 0.3], [0.133, 3.321, 4.641], [3.333, 9.924, 9.782], [5.359, 5.699, 2.572], [3.653, 2.158, 1.166], [3.457, 0.106, 7.01], [5.662, 0.488, 5.099], [0.157, 0.108, 6.684], [3.214, 3.891, 6.936], [6.955, 9.063, 3.116], [8.5, 2.557, 1.02], [3.669, 7.32, 1.284], [4.152, 7.795, 8.328], [0.754, 0.68, 4.324], [7.656, 6.193, 9.915], [4.342, 6.385, 5.891], [8.524, 1.859, 6.196], [8.458, 1.062, 3.615], [2.31, 8.071, 5.523], [1.217, 8.747, 8.377], [3.022, 6.272, 3.644], [8.647, 9.254, 8.98], [1.695, 5.723, 8.444], [7.923, 3.826, 4.008], [8.166, 6.657, 2.312]], "Sc": [[6.6, 2.405, 4.824], [7.948, 5.7, 8.014], [9.691, 2.764, 2.651], [8.246, 7.825, 0.504], [4.462, 8.976, 0.613]], "Si": [[3.784, 6.018, 2.21], [8.464, 2.098, 9.781], [4.908, 3.863, 6.882], [2.066, 4.192, 8.154], [7.104, 9.865, 9.087], [9.173, 4.259, 4.985], [3.671, 3.629, 0.468], [4.313, 1.604, 2.503], [3.493, 7.268, 4.835], [8.396, 9.735, 3.239], [9.597, 6.108, 2.884], [1.591, 0.749, 2.907]]}}, "run_times": ["a learned potential's quench at 7 K/ps in LAMMPS, 4 melts to a run, 4 runs (397 to 402 atoms): 3,461 to 4,778 s each on 4 vCPUs (AMD EPYC).", "a learned potential's quench of 6 small cells in LAMMPS (81 atoms): 192 s on 4 vCPUs (AMD EPYC).", "r²SCAN relaxation, 6 runs (81 atoms): 34 to 121 s each on 16 vCPUs (AMD EPYC, Intel Xeon).", "r²SCAN single point, 6 runs (81 atoms): 9 to 16 s each on 16 vCPUs (Intel Xeon).", "HSE06 single point, 6 runs (81 atoms): 22 to 28 s each on 16 vCPUs (Intel Xeon)."]}